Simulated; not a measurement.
{"property": "energy of slip along a plane", "host": "BAs", "host_structure": "zinc-blende", "slip": "slip by 1/6[1 1 -2] on (1 1 1), in the glide set", "condition": "+3% of normal strain", "series": ["The slip by 1/6[1 1 -2] on (1 1 1), in the glide set in zinc-blende BAs, by normal strain"], "definition": "It's the generalised stacking-fault energy: the excess over the perfect crystal, for each unit of area, as the crystal above a plane slips on that below. Its highest value is the unstable fault energy, and isn't a dislocation's Peierls barrier. On the straight path the atoms and the cell relax only along the normal. No atom relaxes along the vector, and the plane keeps its smallest cell, so a lower route may exist. The strain lies along the normal, with the plane's lattice held. Every functional's energy is at r²SCAN's constant normal stress, and counts the work done against that, which is most of the strain's effect, so their agreement on it says little.", "method": "r²SCAN in our DFT code, with plane waves and PAW, in a leaning periodic cell of 16 atoms with no vacuum, and one slip plane in its 23 Å. The learned potential PET-MAD mapped 77 shifts, up to 0.7 Å to either side of the straight path, in the unstrained neutral crystal. It found no route over 4% lower, and r²SCAN's top fell by under 2% when it was shaken and freed sideways. The plane waves faded out smoothly about a cutoff of 390 eV, with Gaussian smearing of 0.05 eV, and energies are taken to zero width. It was relaxed on 8×8×1 k-points, and its energy is on 14×14×1. Our DFT code's search for lower electronic states ran on each final structure, and included magnetic ones. HSE06, PBEsol and LDA repeated the highest points and the end as single points on r²SCAN's structures, at 300, 300 and 300 eV. The structures were scaled by 0.997 for PBEsol and 0.989 for LDA, which brings the pure host to that functional's own volume. HSE06 took the coarser mesh, and its energies add r²SCAN's change from that to the finer one. As one of a random few per cent, r²SCAN's single points were repeated in VASP 6.6.1, at 520 eV and from our DFT code's moments, on the coarser mesh and with our DFT code's change to the finer one added. There is no spin–orbit coupling, and no vibration or temperature. Neighbours are listed out to 2.53 Å, or to 1.22 times the nearest one's distance if that is more.", "known_errors": "The energy of slip hasn't been checked against measurements. Cells half as long again moved six curves' tops by 0.3% on average. A search on a wider grid, with about four times the points, found no lower unbroken path for any of 20 curves drawn at random. The effect of strain or of carriers hasn't been checked against measurements.", "geometry_r2SCAN": {"vector_in_the_printed_cells_ang": [1.692, 0.977, 0.0], "its_length_ang": 1.953, "gap_between_the_atomic_planes_ang": 0.722}, "straight_path": {"highest_energy_mJ_per_m2": {"r2SCAN": 2314, "HSE06": 2442, "PBEsol": 2195, "LDA": 2265, "r2SCAN in VASP": 2314}, "its_share_of_the_vector": 0.5, "steepest_slope_r2SCAN_GPa": 40.62, "curve_r2SCAN": {"share_of_the_vector": [0.1, 0.2, 0.3, 0.4, 0.5, 0.6, 0.7, 0.8, 0.9, 1.0], "energy_mJ_per_m2": [357, 1114, 1772, 2180, 2314, 2170, 1773, 1128, 376], "restoring_stress_GPa": [33.07, 39.41, 29.07, 13.57, -0.35, -13.85, -27.81, -39.33, -32.88, 0.0], "expansion_along_the_normal_ang": [0.02, 0.07, 0.12, 0.16, 0.18, 0.17, 0.14, 0.1, 0.06, 0.04], "gap_on_the_mesh_eV": [0.72, 0.0, 0.0, 0.0, 0.0, 0.0, 0.0, 0.0, 0.76, 1.52], "shortest_distance_across_the_plane_ang": ["As–B 2.01", "As–B 1.97", "As–B 1.96", "As–B 1.95", "As–B 1.95", "As–B 1.95", "As–B 1.96", "As–B 1.98", "As–B 2.01", "As–B 2.08"]}, "at_the_highest_point_r2SCAN": {"on_the_coarser_mesh_mJ_per_m2": 2327, "nearest_inequivalent_atoms": [{"element": "As", "height_ang": -3.31, "neighbours_ang": "3 B at 2.083, 1 B at 2.125", "bader_charge_e": -0.18}, {"element": "B", "height_ang": -2.58, "neighbours_ang": "3 As at 2.083, 1 As at 2.097", "bader_charge_e": 0.24}, {"element": "As", "height_ang": -0.49, "neighbours_ang": "2 B at 1.952, 1 B at 2.097", "bader_charge_e": -0.36}, {"element": "B", "height_ang": 0.49, "neighbours_ang": "2 As at 1.952, 1 As at 2.067", "bader_charge_e": 0.28}, {"element": "As", "height_ang": 2.55, "neighbours_ang": "1 B at 2.067, 3 B at 2.083", "bader_charge_e": -0.18}, {"element": "B", "height_ang": 3.28, "neighbours_ang": "3 As at 2.083, 1 As at 2.123", "bader_charge_e": 0.2}], "cell_ang": [[3.383, 0.0, 0.0], [1.692, 2.93, 0.0], [-0.846, -0.488, 22.937]], "atoms_ang": ["B 1.692 0.977 0.306", "As 1.692 0.977 2.430", "B 3.383 1.953 3.151", "As 3.383 1.953 5.276", "B 0.000 0.000 5.998", "As 0.000 0.000 8.122", "B 1.692 0.977 8.845", "As 1.692 0.977 10.942", "B 4.229 2.442 11.917", "As 4.229 2.442 13.983", "B 0.846 0.488 14.708", "As 0.846 0.488 16.831", "B 2.537 1.465 17.552", "As 2.537 1.465 19.676", "B 4.229 2.442 20.397", "As 4.229 2.442 22.522"]}}, "energy_at_the_straight_path's_end_mJ_per_m2": {"r2SCAN in VASP": 15.2}, "perfect_crystal_r2SCAN": {"space_group": "F-43m (216)", "unstrained_cell_to_which_the_indices_refer": {"a_ang": 4.785, "b_ang": 4.785, "c_ang": 4.785, "alpha": 90.0, "beta": 90.0, "gamma": 90.0}, "bulk_modulus_at_fixed_shape_and_sites_GPa": 141, "unstrained_gap_eV": 1.38, "stress_xx_yy_zz_GPa_tension_positive": [0.9, 0.9, 9.6], "atoms": [{"element": "B", "neighbours_ang": "3 As at 2.082, 1 As at 2.124", "bader_charge_e": 0.2}, {"element": "As", "neighbours_ang": "3 B at 2.082, 1 B at 2.124", "bader_charge_e": -0.2}]}, "run_times": ["r²SCAN relaxation of the perfect crystal, in our DFT code (2 atoms): 7 s on 8 vCPUs (AMD EPYC).", "a search of paths of slip on the learned potential PET-MAD (10 atoms): 24 s on 16 vCPUs (AMD EPYC).", "r²SCAN single points of the perfect crystal, in our DFT code (16 atoms): 78 s on 8 vCPUs (Intel Xeon).", "r²SCAN relaxations and single points along a slip, in our DFT code, 2 runs (16 atoms): 117 to 517 s each on 16 vCPUs (Intel Xeon, Intel Xeon 6975P-C).", "HSE06 single points on r²SCAN's structures, in our DFT code (16 atoms): 492 s on 16 vCPUs (Intel Xeon).", "PBEsol search for the perfect crystal's volume, in our DFT code (2 atoms): 7 s on 8 vCPUs (AMD EPYC).", "PBEsol single points on r²SCAN's structures, in our DFT code (16 atoms): 25 s on 16 vCPUs (Intel Xeon).", "LDA search for the perfect crystal's volume, in our DFT code (2 atoms): 5 s on 8 vCPUs (Intel Xeon).", "LDA single points on r²SCAN's structures, in our DFT code (16 atoms): 29 s on 16 vCPUs (Intel Xeon)."]}